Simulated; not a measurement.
{"material": "P-4m2 InGaSb₂(100) [zincblende (110)] on P6₃/mmc K₃Bi(10-10)", "family": "junctions of semiconductors and insulators", "design": {"substrate": "K3Bi", "film": "InGaSb2", "fit": 1}, "method": "One abrupt interface between two stoichiometric slabs in vacuum, at 0 K, with the film strained to the substrate. Indices are on the axes of each space group's standard setting. Each crystal was relaxed beforehand in r²SCAN+rVV10 in VASP. The learned potential PET-MAD ranked its faces and endings, and with D3 chose the arrangement, and but for magnetic metals and some other magnets set the film's thinning and inner displacements and each slab's far face, which DFT holds as they are. r²SCAN+rVV10 in our DFT code (PAW, 480 eV, dipole correction) relaxed up to 6 Å on each side of the interface, and the same atoms of each slab alone, for up to three pairs of endings. The values are those of the pair with the highest work of separation less the cost of its two cuts, which is the potential's less what the bare slabs gain in DFT. Band edges are those of the unstrained bulk crystals in HSE06, plus any spin–orbit shift, lined up by the atoms' potentials in each slab's middle, and followed to the interface along any field there. The spin–orbit shifts of K₃Bi and InGaSb₂ are HSE06's own, on that build. They're how far the whole zone's edges move, against the mean potential, when the coupling is turned on.", "check_against_measurements": {"summary": "The valence offsets were compared with published measurements on 103 pairs, whatever face was measured, and the conduction offsets on 40, many of them derived from measured gaps. They were 0.91 and 0.93 eV off (root mean square). Half of the valence offsets were within 0.38 eV, but 19 missed by over 1 eV, and the worst by 3.9 eV. Sorted afterwards, those with a face that is said to be made neutral by a partly filled plane, or with a warning of a field, did no better than predicting no change, and those with a gap of over 6 eV were about 1.2 eV off. The work and the dipole are unchecked. About a fifth of the library was added after this comparison: most of its magnets, ordered alloys and semimetals, every crystal of over 24 atoms, and those with Pr, Nd or a noble gas.", "properties": {"valence offset": {"bar": "missed, with a mean error in a change of 0.92 eV, against a bar of 0.35 and 1.76 for predicting no change", "least_change_taken_as_resolved": "0.95 eV"}, "conduction offset": {"bar": "missed, with a mean error in a change of 0.70 eV, against a bar of 0.35 and 1.42 for predicting no change", "least_change_taken_as_resolved": "0.95 eV"}}}, "warnings": ["Under this face, InGaSb₂'s ordered cell has planes with unlike shares of In and Ga, where a random alloy's are alike. So its bare levels and the values belong to this ordering and ending, and needn't be the alloy's.", "InGaSb₂ is a small ordered cell, which stands for a crystal whose mixed atoms are usually disordered. Its gap and band edges may differ from a random one's by a few tenths of an eV.", "Nothing tests how far the two crystals would react in time, or whether this interface could be grown. Other faces, endings or oxygen contents can give very different values."], "caution": "Some of these results are doubtful; see the notes after them.", "substrate": {"formula": "K3Bi", "space_group": "P6_3/mmc", "lattice_lengths_A": [6.129, 6.129, 10.856], "face": "(10-10)", "cells_in_the_ending": 1, "outer_planes_before_relaxing": "K, K₂Bi at 1.8 Å (the cut goes through a plane of K₂, and leaves it partly filled, with K)", "on_the_relaxed_bare_face": "each element's outermost atom lies at a depth of 0.0 Å for K and 1.8 Å for Bi", "hse06_gap_eV": 0.06, "r2scan_rvv10_gap_without_spin_orbit_coupling_eV": 0.44, "spin_orbit_coupling_included": true, "bare_ionisation_energy_eV": 2.24, "bare_electron_affinity_eV": 2.17}, "film": {"formula": "InGaSb2", "space_group": "P-4m2", "lattice_lengths_A": [4.445, 4.445, 6.388], "face": "(100)", "cells_in_the_ending": 1, "outer_planes_before_relaxing": "InSb, GaSb at 2.2 Å", "on_the_relaxed_bare_face": "each element's outermost atom lies at a depth of 0.0 Å for Sb, 0.8 Å for In and 2.5 Å for Ga", "note": "The lattice lengths are the unstrained crystal's, and the bare levels the strained film's.", "hse06_gap_eV": 0.08, "r2scan_rvv10_gap_without_spin_orbit_coupling_eV": 0.06, "spin_orbit_coupling_included": true, "bare_ionisation_energy_eV": 4.31, "bare_electron_affinity_eV": 4.22}, "fit": "5 cells of InGaSb₂(100) on 2 of K₃Bi(10-10), with [001] along [1-210], in 133.1 Å² and 180 atoms; the film is strained by −2.3% and −4.1% in the plane and +2.6% along its normal", "values": {"valence_offset_eV": null, "conduction_offset_eV": null, "work_of_separation_J_per_m2": 0.55, "shortest_distance_across_A": 2.87, "interface_dipole_eV": null, "alignment": null}, "standard_errors": {"work_of_separation_J_per_m2": 0.01, "valence_offset_eV": null, "conduction_offset_eV": null, "interface_dipole_eV": null, "shortest_distance_across_A": 0.01}, "definitions": {"valence_offset_eV": "The film's valence edge less the substrate's.", "conduction_offset_eV": "The film's conduction edge less the substrate's.", "work_of_separation_J_per_m2": "The energy to part the interface into two relaxed slabs, with the film still strained.", "shortest_distance_across_A": "The shortest distance between an atom of the substrate and one of the film.", "interface_dipole_eV": "How far joining raises the film's levels against the substrate's, from where a common vacuum level puts them.", "standard_errors": "Rough allowances for tied endings, a field in a slab, charge in r²SCAN's bands or a semimetal's gap on the k-mesh. They aren't statistical, and leave out the method's own error."}, "search": ["the learned potential PET-MAD, with D3's dispersion, relaxed 32 placings of 2 pairs of endings, and has a work of separation of 0.61 J/m² for this one", "K₃Bi ends, before relaxing and in one cell of its face, in K, K₂Bi at 1.8 Å (the cut goes through a plane of K₂, and leaves it partly filled, with K)", "InGaSb₂ ends, before relaxing and in one cell of its face, in InSb, GaSb at 2.2 Å", "InGaSb₂'s indices are on its ordered cell's axes, and its (100) is the (110) face of its parent zincblende"], "other_endings": null, "bonding": "shortest distance across 2.87 Å (Sb–Bi, the film's atom first); contacts within 1.17 times their covalent radii and 0.7 Å of both atoms' shortest: Sb–Bi 1.5 per nm² at 2.87–2.91 Å, Sb–K 9.8 per nm² at 3.26–3.97 Å, Ga–K 1.5 per nm² at 3.28–3.42 Å, In–K 6.0 per nm² at 3.34–3.93 Å", "structure": {"cell_A": [[6.129, 0.0, 0.0], [0.0, 21.713, 0.0], [0.0, 0.0, 64.0]], "symbols": "K K K Bi K K Bi K K K K Bi K K Bi K K K K Bi K K Bi K K K K Bi K K Bi K K K K Bi K K Bi K K K K Bi K K Bi K K K K Bi K K Bi K K K K Bi K K Bi K K K K Bi K K Bi K K K K Bi K K Bi K Ga Sb In Sb Ga Sb In Sb Ga Sb In Sb Ga Sb In Sb Ga Sb In Sb Ga Sb In Sb Ga Sb In Sb Ga Sb In Sb Ga Sb In Sb Ga Sb In Sb Ga Sb In Sb Ga Sb In Sb Ga Sb In Sb Ga Sb In Sb Ga Sb In Sb Ga Sb In Sb Ga Sb In Sb Ga Sb In Sb Ga Sb In Sb Ga Sb In Sb Ga Sb In Sb Ga Sb In Sb Ga Sb In Sb Ga Sb In Sb Ga Sb In Sb", "substrate_atoms": 80, "positions_from_the_learned_potential_A": [[3.07, 8.15, 7.49], [6.13, 4.6, 9.23], [6.13, 0.83, 9.22], [0.0, 8.14, 9.36], [3.06, 6.32, 11.06], [3.06, 9.96, 11.06], [3.06, 2.71, 10.85], [6.13, 8.14, 12.86], [6.13, 2.71, 12.72], [3.06, 4.53, 14.56], [3.06, 0.9, 14.56], [3.06, 8.14, 14.56], [0.0, 6.33, 16.32], [0.0, 9.96, 16.32], [0.0, 2.71, 16.32], [3.06, 8.14, 18.09], [3.06, 2.71, 18.09], [6.13, 4.53, 19.86], [6.13, 0.9, 19.86], [6.13, 8.14, 19.86], [3.06, 6.33, 21.63], [3.06, 9.96, 21.63], [3.06, 2.71, 21.63], [6.13, 8.14, 23.4], [6.13, 2.71, 23.4], [3.06, 4.53, 25.17], [3.06, 0.9, 25.17], [3.06, 8.14, 25.17], [0.0, 6.33, 26.94], [0.0, 9.96, 26.94], [0.0, 2.71, 26.94], [3.02, 8.13, 29.06], [3.05, 2.82, 28.54], [0.38, 4.97, 31.33], [0.07, 0.98, 30.58], [6.07, 8.43, 30.61], [3.64, 6.24, 33.47], [3.62, 10.14, 32.95], [3.42, 2.95, 31.84], [4.84, 2.4, 34.91], [3.07, 19.0, 7.49], [6.13, 15.45, 9.23], [6.13, 11.69, 9.22], [0.0, 19.0, 9.36], [3.06, 17.18, 11.06], [3.06, 20.81, 11.06], [3.06, 13.57, 10.85], [6.13, 18.99, 12.86], [6.13, 13.57, 12.72], [3.06, 15.39, 14.56], [3.06, 11.76, 14.56], [3.06, 19.0, 14.56], [0.0, 17.18, 16.32], [0.0, 20.81, 16.32], [0.0, 13.57, 16.32], [3.06, 19.0, 18.09], [3.06, 13.57, 18.09], [6.13, 15.39, 19.86], [6.13, 11.76, 19.86], [6.13, 19.0, 19.86], [3.06, 17.18, 21.63], [3.06, 20.81, 21.63], [3.06, 13.57, 21.63], [6.13, 19.0, 23.4], [6.13, 13.57, 23.4], [3.06, 15.39, 25.17], [3.06, 11.76, 25.17], [3.06, 19.0, 25.17], [0.0, 17.18, 26.94], [0.0, 20.81, 26.94], [0.0, 13.57, 26.94], [3.07, 18.62, 28.76], [3.12, 12.93, 28.57], [0.46, 15.51, 30.3], [0.43, 11.81, 31.4], [6.1, 19.15, 30.24], [5.16, 17.28, 33.07], [2.85, 20.41, 32.08], [3.51, 13.93, 31.74], [4.84, 13.76, 34.85], [5.13, 6.17, 55.61], [3.95, 4.0, 56.51], [2.62, 4.0, 53.99], [0.88, 6.17, 53.8], [5.58, 6.17, 51.58], [4.11, 4.0, 51.59], [2.52, 4.0, 49.31], [0.83, 6.17, 49.3], [5.58, 6.17, 47.02], [4.11, 4.0, 47.03], [2.52, 4.0, 44.75], [0.83, 6.17, 44.74], [5.58, 6.17, 42.46], [4.11, 4.0, 42.47], [2.47, 4.06, 40.25], [0.7, 6.19, 40.11], [5.4, 6.1, 37.79], [3.95, 3.89, 37.9], [1.63, 3.27, 36.33], [0.53, 5.88, 35.44], [5.13, 10.51, 55.61], [3.95, 8.34, 56.51], [2.62, 8.34, 53.99], [0.88, 10.51, 53.8], [5.58, 10.51, 51.58], [4.11, 8.34, 51.59], [2.52, 8.34, 49.31], [0.83, 10.52, 49.3], [5.58, 10.51, 47.02], [4.11, 8.34, 47.03], [2.52, 8.34, 44.75], [0.83, 10.52, 44.74], [5.58, 10.51, 42.46], [4.11, 8.34, 42.47], [2.46, 8.35, 40.19], [0.69, 10.5, 40.1], [5.39, 10.58, 37.76], [3.97, 8.34, 37.8], [1.74, 8.33, 36.13], [0.54, 10.77, 35.4], [5.13, 14.85, 55.61], [3.95, 12.68, 56.51], [2.62, 12.68, 53.99], [0.88, 14.86, 53.8], [5.58, 14.86, 51.58], [4.11, 12.69, 51.59], [2.52, 12.69, 49.31], [0.83, 14.86, 49.3], [5.58, 14.86, 47.02], [4.11, 12.69, 47.03], [2.52, 12.69, 44.75], [0.83, 14.86, 44.74], [5.58, 14.86, 42.46], [4.11, 12.69, 42.47], [2.43, 12.63, 40.28], [0.88, 14.9, 40.28], [5.9, 14.62, 37.92], [3.94, 12.8, 37.96], [1.66, 13.38, 36.33], [1.77, 14.98, 33.85], [5.13, 19.2, 55.61], [3.95, 17.02, 56.51], [2.62, 17.03, 53.99], [0.88, 19.2, 53.8], [5.58, 19.2, 51.58], [4.11, 17.03, 51.59], [2.52, 17.03, 49.31], [0.83, 19.2, 49.3], [5.58, 19.2, 47.02], [4.11, 17.03, 47.03], [2.52, 17.03, 44.75], [0.83, 19.2, 44.74], [5.58, 19.2, 42.46], [4.11, 17.03, 42.47], [2.68, 17.0, 40.06], [0.95, 19.19, 40.18], [5.76, 19.19, 37.87], [4.39, 16.88, 37.76], [2.46, 17.0, 35.73], [0.79, 19.25, 35.47], [5.13, 1.83, 55.61], [3.95, 21.37, 56.51], [2.62, 21.37, 53.99], [0.88, 1.83, 53.8], [5.58, 1.83, 51.58], [4.11, 21.37, 51.59], [2.52, 21.37, 49.31], [0.83, 1.83, 49.3], [5.58, 1.83, 47.02], [4.11, 21.37, 47.03], [2.52, 21.37, 44.75], [0.83, 1.83, 44.74], [5.58, 1.83, 42.46], [4.11, 21.37, 42.47], [2.67, 21.39, 40.07], [0.91, 1.8, 40.31], [5.91, 2.07, 37.98], [4.4, 21.52, 37.8], [2.51, 21.45, 35.73], [1.73, 1.72, 33.83]], "relaxed_positions_A": [[3.07, 8.15, 7.49], [6.13, 4.6, 9.23], [6.13, 0.83, 9.22], [0.0, 8.14, 9.36], [3.06, 6.32, 11.06], [3.06, 9.96, 11.06], [3.06, 2.71, 10.85], [6.13, 8.14, 12.86], [6.13, 2.71, 12.72], [3.06, 4.53, 14.56], [3.06, 0.9, 14.56], [3.06, 8.14, 14.56], [0.0, 6.33, 16.32], [0.0, 9.96, 16.32], [0.0, 2.71, 16.32], [3.06, 8.14, 18.09], [3.06, 2.71, 18.09], [6.13, 4.53, 19.86], [6.13, 0.9, 19.86], [6.13, 8.14, 19.86], [3.06, 6.33, 21.63], [3.06, 9.96, 21.63], [3.06, 2.71, 21.63], [6.13, 8.14, 23.4], [6.13, 2.71, 23.4], [3.06, 4.53, 25.17], [3.06, 0.9, 25.17], [3.06, 8.14, 25.17], [0.0, 6.33, 26.94], [0.0, 9.96, 26.94], [0.0, 2.71, 26.94], [3.06, 8.07, 29.04], [3.07, 2.81, 28.5], [0.37, 4.86, 31.19], [0.12, 1.01, 30.51], [6.13, 8.38, 30.8], [3.66, 6.29, 33.3], [3.51, 10.13, 32.88], [3.42, 2.89, 31.82], [4.83, 2.41, 34.9], [3.07, 19.0, 7.49], [6.13, 15.45, 9.23], [6.13, 11.69, 9.22], [0.0, 19.0, 9.36], [3.06, 17.18, 11.06], [3.06, 20.81, 11.06], [3.06, 13.57, 10.85], [6.13, 18.99, 12.86], [6.13, 13.57, 12.72], [3.06, 15.39, 14.56], [3.06, 11.76, 14.56], [3.06, 19.0, 14.56], [0.0, 17.18, 16.32], [0.0, 20.81, 16.32], [0.0, 13.57, 16.32], [3.06, 19.0, 18.09], [3.06, 13.57, 18.09], [6.13, 15.39, 19.86], [6.13, 11.76, 19.86], [6.13, 19.0, 19.86], [3.06, 17.18, 21.63], [3.06, 20.81, 21.63], [3.06, 13.57, 21.63], [6.13, 19.0, 23.4], [6.13, 13.57, 23.4], [3.06, 15.39, 25.17], [3.06, 11.76, 25.17], [3.06, 19.0, 25.17], [0.0, 17.18, 26.94], [0.0, 20.81, 26.94], [0.0, 13.57, 26.94], [3.08, 18.63, 28.74], [3.12, 12.92, 28.55], [0.46, 15.52, 30.26], [0.37, 11.87, 31.29], [6.12, 19.17, 30.3], [5.07, 17.25, 33.06], [2.94, 20.49, 32.08], [3.48, 13.96, 31.72], [4.83, 13.67, 34.81], [5.13, 6.17, 55.64], [3.94, 4.0, 56.53], [2.61, 4.0, 54.01], [0.87, 6.17, 53.82], [5.57, 6.17, 51.61], [4.11, 4.0, 51.61], [2.52, 4.0, 49.33], [0.82, 6.18, 49.33], [5.57, 6.17, 47.05], [4.11, 4.0, 47.05], [2.52, 4.0, 44.77], [0.82, 6.18, 44.77], [5.57, 6.17, 42.49], [4.11, 4.0, 42.49], [2.46, 4.05, 40.27], [0.69, 6.17, 40.12], [5.39, 6.12, 37.8], [3.95, 3.89, 37.93], [1.64, 3.31, 36.32], [0.51, 5.88, 35.45], [5.13, 10.51, 55.64], [3.94, 8.34, 56.53], [2.61, 8.34, 54.01], [0.87, 10.51, 53.82], [5.57, 10.52, 51.61], [4.11, 8.35, 51.61], [2.52, 8.34, 49.33], [0.82, 10.52, 49.33], [5.57, 10.52, 47.05], [4.11, 8.35, 47.05], [2.52, 8.34, 44.77], [0.82, 10.52, 44.77], [5.57, 10.52, 42.49], [4.11, 8.35, 42.49], [2.43, 8.35, 40.22], [0.68, 10.51, 40.11], [5.38, 10.58, 37.78], [3.95, 8.34, 37.85], [1.77, 8.32, 36.09], [0.53, 10.75, 35.42], [5.13, 14.86, 55.64], [3.94, 12.68, 56.53], [2.61, 12.69, 54.01], [0.87, 14.86, 53.82], [5.57, 14.86, 51.61], [4.11, 12.69, 51.61], [2.52, 12.69, 49.33], [0.82, 14.86, 49.33], [5.57, 14.86, 47.05], [4.11, 12.69, 47.05], [2.52, 12.69, 44.77], [0.82, 14.86, 44.77], [5.57, 14.86, 42.49], [4.11, 12.69, 42.49], [2.43, 12.64, 40.29], [0.87, 14.9, 40.29], [5.91, 14.63, 37.91], [3.94, 12.8, 37.97], [1.66, 13.35, 36.32], [1.74, 14.94, 33.85], [5.13, 19.2, 55.64], [3.94, 17.03, 56.53], [2.61, 17.03, 54.01], [0.87, 19.2, 53.82], [5.57, 19.2, 51.61], [4.11, 17.03, 51.61], [2.52, 17.03, 49.33], [0.82, 19.2, 49.33], [5.57, 19.2, 47.05], [4.11, 17.03, 47.05], [2.52, 17.03, 44.77], [0.82, 19.2, 44.77], [5.57, 19.2, 42.49], [4.11, 17.03, 42.49], [2.67, 17.01, 40.08], [0.93, 19.19, 40.19], [5.74, 19.2, 37.88], [4.36, 16.89, 37.78], [2.39, 16.97, 35.75], [0.74, 19.24, 35.47], [5.13, 1.83, 55.64], [3.94, 21.37, 56.53], [2.61, 21.37, 54.01], [0.87, 1.83, 53.82], [5.57, 1.83, 51.61], [4.11, 21.37, 51.61], [2.52, 21.37, 49.33], [0.82, 1.83, 49.33], [5.57, 1.83, 47.05], [4.11, 21.37, 47.05], [2.52, 21.37, 44.77], [0.82, 1.83, 44.77], [5.57, 1.83, 42.49], [4.11, 21.37, 42.49], [2.66, 21.38, 40.09], [0.89, 1.8, 40.32], [5.92, 2.06, 37.97], [4.37, 21.52, 37.82], [2.43, 21.47, 35.77], [1.71, 1.75, 33.83]], "largest_force_eV_per_A": 0.03}, "notes_on_the_results": {"warnings": ["K₃Bi's bare levels, and so the dipole, are those of its partly filled plane, and may be far from a real surface's. So may the line-up, where the crystals hardly bond.", "Spin–orbit coupling may close or invert K₃Bi's gap, so its edges may be out by a few tenths of an eV.", "Spin–orbit coupling may close or invert InGaSb₂'s gap, so its edges may be out by a few tenths of an eV.", "The joined cell has rearranged, moving an atom of K in K₃Bi by 2.2 Å and an atom of Sb in InGaSb₂ by 2.0 Å, and another search could end elsewhere.", "The crystals have begun to react or mix, and the values include that. These atoms have lost at least half of their shortest bonds to their own crystal, and are bonded to the other: 1 K of K₃Bi (from Bi to Sb) and 1 K of K₃Bi (from Bi to In).", "The comparison with measurements had no search of the whole zone, and took every spin–orbit shift from r²SCAN, so it doesn't test how the edges of K₃Bi and InGaSb₂ are found here.", "Another pair of endings ties with the first, in this ranking or in the potential's alone, so its values could have come first."], "why_null": "Values of valence_offset_eV, conduction_offset_eV, interface_dipole_eV, alignment and other_endings that aren't known to be sound are left out."}, "run_times": ["structure search with the learned potential PET-MAD and D3 (180 atoms): 555 s on 16 vCPUs (AMD EPYC).", "r²SCAN+rVV10 potentials and edges of a bulk crystal in our DFT code, 2 runs (4 to 8 atoms): 4 to 8 s each on 16 vCPUs (AMD EPYC).", "HSE06 band edges of a bulk crystal in our DFT code, 2 runs (4 to 8 atoms): 6 to 17 s each on 16 vCPUs (AMD EPYC).", "r²SCAN+rVV10 relaxation of a slab in our DFT code, 2 runs (180 atoms): 952 to 1,966 s each on 60 vCPUs (Intel Xeon).", "r²SCAN+rVV10 single point of a slab in our DFT code, 2 runs (180 atoms): 344 to 596 s each on 60 vCPUs (Intel Xeon).", "r²SCAN+rVV10 relaxation of a slab in our DFT code, 3 runs (80 to 100 atoms): 119 to 284 s each on 16 vCPUs (Intel Xeon).", "r²SCAN+rVV10 single point of a slab in our DFT code, 3 runs (80 to 100 atoms): 149 to 164 s each on 16 vCPUs (Intel Xeon).", "HSE06 band edges of K₃Bi, at listed points and over the zone, in our DFT code (8 atoms): 13 s on 16 vCPUs (Intel Xeon).", "HSE06 band edges of K₃Bi over the zone, without and with spin–orbit coupling, each started from r²SCAN, in our DFT code (8 atoms): 55 s on 16 vCPUs (Intel Xeon).", "HSE06 band edges of InGaSb₂, at listed points and over the zone, in our DFT code (4 atoms): 8 s on 16 vCPUs (AMD EPYC).", "HSE06 band edges of InGaSb₂ over the zone, without and with spin–orbit coupling, each started from r²SCAN, in our DFT code (4 atoms): 70 s on 16 vCPUs (Intel Xeon)."]}